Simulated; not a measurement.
{"formula": "Cs3SbF8", "space_group": "P6_3mc", "property": "orbital make-up of the electronic states", "method": {"name": "r²SCAN, with Löwdin's projections of the states", "program": "our DFT code", "known_error": "In our tests on 61 crystals, our DFT code and VASP agreed within 0.05 eV on a centre and 1 point on a share nine times in ten, but another choice of orbitals often changes a share by 10 to 60% of itself, and typically moves a centre by 0.1 eV, or by 0.3 for an early metal's d and 0.7 for a metal's p."}, "notes": ["Our DFT code projects the states on free atoms' orbitals, made orthogonal by Löwdin's method, and our own script averages over energy, so counts and shares are approximate.", "A shell's centre is the mean energy of the middle 80% of its filled states, over all its element's atoms, and its marks are the means around their 10% and 90% points. Its count includes its share of the bonds, so a formally empty shell has one too.", "What a shell has below the lowest energy that is counted, as in the 2s bands of N, O and F, is left out, so its count can be short.", "Energies are from the valence-band top, and states are counted down to −12 eV, or −17 for Cs 5p and Sb 5s. A shell may have gaps between its marks, so its centre is a mean and needn't be a level. Weight in a distant band can pull a mark far out, and the centre too.", "The shares of the highest filled and the lowest empty state are means over any states that are degenerate with them. Those within 0.3 eV can differ, since a flatter band nearby can outweigh that state.", "The rest of the states lies in shells that aren't named, such as most elements' outer s, or in no orbital, as between the atoms. Most metals' empty p shells aren't projected on, so their neighbours' counts and shares take in part of that weight.", "The empty d shell of Cs isn't projected on, so the other atoms' shares take in part of that weight.", "These states are calculated without spin–orbit coupling, which would split Cs 5p and Sb 5p.", "The remaining notes are on the crystal's structure and ground state.", "The gap of a halide in r²SCAN is typically 25 to 35% too narrow, by our tests."], "structure": {"cell": {"a": 8.938, "c": 6.982}, "sites": [["Cs", "6c", 0.1589, 0.8411, 0], ["Sb", "2b", "1/3", "2/3", 0.4963], ["F", "2a", 0, 0, 0.2542], ["F", "2b", "1/3", "2/3", 0.7818], ["F", "6c", 0.2117, 0.7883, 0.5733], ["F", "6c", 0.4306, 0.5694, 0.3173]], "relaxed_in": "r²SCAN", "starting_structure": "a guess, made by putting other elements into another crystal's structure, and relaxing or resizing it with learned potentials"}, "values": {"filled_shells": {"Cs 5p": {"electrons_per_atom": 5.9, "centre_eV": -5.5, "lower_mark_eV": -6.0, "upper_mark_eV": -4.3}, "Sb 5s": {"electrons_per_atom": 0.7, "centre_eV": -8.83, "lower_mark_eV": -8.9, "upper_mark_eV": -8.7}, "Sb 5p": {"electrons_per_atom": 0.8, "centre_eV": -5.5, "lower_mark_eV": -6.1, "upper_mark_eV": -5.1}, "F 2p": {"electrons_per_atom": 5.7, "centre_eV": -2.97, "lower_mark_eV": -5.6, "upper_mark_eV": -0.7}}, "shares_within_0.3_eV_of_the_valence_band_top_percent": {"F 2p": 95, "the rest": 5}, "shares_within_0.3_eV_of_the_conduction_band_bottom_percent": {"Sb 5s": 41, "F 2p": 36, "Sb 5p": 1, "the rest": 23}, "shares_of_the_highest_filled_state_percent": {"F 2p": 98, "the rest": 2}, "shares_of_the_lowest_empty_state_percent": {"Sb 5s": 36, "F 2p": 32, "the rest": 31}}, "ground_state": {"method": "r²SCAN", "program": "our DFT code", "energy_above_hull_meV_per_atom": 0, "magnetic_order": "none"}, "notes_on_the_results": {"notes": ["The highest energy at which Cs 5p holds most of the states is −5.01 eV, and the next band begins 0.95 eV above that."]}, "run_times": {"this_property": ["Our DFT code, r²SCAN single point with density of states (24 atoms, 4×4×4 k-mesh, 392-point k-mesh for the density of states): 23 s on 16 vCPUs (AMD EPYC)."]}}